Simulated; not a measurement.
{"film": "amorphous In–Ga–Zn oxide (In:Ga:Zn = 1:1:4)", "defect": "one added O", "series": "Added O atoms in amorphous In–Ga–Zn oxide (In:Ga:Zn = 1:1:4), from site to site", "method": "Plane-wave PAW DFT in our DFT code, at the one k-point (¼, ¼, ¼) and at the film's own fixed lattice. r²SCAN found the structures, with the middle of a smooth cutoff at 330 eV in the searches and then at 540 eV. HSE06, DD-PBE0 and HISS are single points at those structures, at 510 eV. DD-PBE0 has 1/ε∞ = 0.272 of exact exchange, by the film's calculated ε∞, and HISS is a double range-separated hybrid. An even number of electrons was relaxed without spin, and then tested for a lower magnetic state in r²SCAN, but in the hybrids only at a peroxide's saddles with a narrow gap. \"HSE06, relaxed\" is no single point, but has each structure converged again in HSE06. At each charge DFT relaxed starting structures about the site. Where a first round of those gave a form of the wanted sort, with an even number of electrons, a learned potential proposed more. The lowest form of that sort was taken, which needn't be the lowest in the cell. Where hops were searched, it then settled, step by step, into any lower minimum that it reaches with its charge kept, either over less than 0.2 eV or, if that minimum is no hop away, by a way no higher than its lowest hop. The film wasn't annealed about it. At −2 the added O is an oxide ion like the rest, and is taken to be the one that is left over when all O are matched to the perfect film's sites by the least movement. At 0 two O are bonded, as a peroxide. The first starts lay within about 3.5 Å of the chosen O, and were followed wherever they relaxed to. The charge −1, which has one hole within 4.2 Å of the added O, was searched from their forms. A single hole counts as trapped if two atoms have at least 0.45 of its spin in r²SCAN, by Hirshfeld's moments. r²SCAN tends to spread a hole, and to distort the film too little about it. It may find none where a hybrid would, and the hybrids' single points may bind one too weakly. That, or a missed form, would make the correlation energy U too low. So a hole was also relaxed in HSE06 directly, with the metals pushed back from one O near the defect, and the spin set there. It began from r²SCAN's lowest minimum, or from the form with no hole, and r²SCAN's starts may include its result. In \"HSE06, relaxed\", levels and comparisons between sites take the lower of the two forms, unless that hole went over 4.2 Å away. Where it's over 0.1 eV the lower, those comparisons leave out the other methods' values that involve this charge, as a film's means always do. They leave out those values in every method where HSE06's hole didn't stay at the defect, and r²SCAN's lies over 0.2 eV above one that spread or went elsewhere. A hop moves the defect by over 1.5 Å, or changes which anions are bonded to each other. It keeps its charge all the way, and in r²SCAN has a barrier back of at least 0.15 eV. Ways on which the charge leaves for a band weren't aimed at, and don't count. An oxide ion often moves by pushing on the next, so any O within 3 Å of it may make that move. But where the spare's own place moves no more than 1.5 Å, it's called a rearrangement, and isn't ranked among the ion's hops. A peroxide's paths were searched without spin, so a lower one on which its two holes part would be missed. A hop's barrier is r²SCAN's highest saddle over the start, with no zero-point energy or correction for images. Where it has several, those within 0.1 eV of that one were tested too, and some lower ones, as where its prefactor is large. So was every saddle at which a peroxide's bond is over 1.6 Å long, or shared with a third O, as the hybrids raise those. Its rate adds the waiting time over any of them that lengthens the wait by a quarter or more in some method. An untested one may still be the slowest. A rate is along that one way, and counts no time in any minimum but the start. A hop's end may fall further. A single hop may be undone, so these aren't the activation energies of diffusion. Climbing-image nudged elastic bands (NEBs) ran towards the likeliest neighbouring minima. A saddle was sought at each hump, and any that converged was relaxed down both sides, until saddles, or NEBs with no hump, joined the two ends, or a few rounds had run. The lowest hops found are given, with each sort of end in turn. Rates are from harmonic transition-state theory with quantum modes and no thermal expansion, times Skodje and Truhlar's tunnelling factor for a parabolic barrier. A prefactor is one saddle's rate divided by exp(−barrier/kT), so it includes the zero-point energy, which the barrier leaves out. Every method's rate has r²SCAN's prefactor, in which any other mode within 15 cm⁻¹ of zero counts as 15. The modes are the whole cell's, at the lower cutoff. Structures and charges are r²SCAN's. A way that was still unjoined after a few rounds of NEBs was dropped, unless those put it under every joined hop, in which case more were run. In, Ga and Zn count as bonded to O, F or N within 2.65, 2.35 and 2.5 Å, and to Cl within 0.35 more. Two anions are bonded within 2.1 Å, or 2.3 with Cl. A metal's count of O leaves out an added O₂. Its bond to O is broken or made if it passes that length by 0.15 Å on both sides.", "film's_making": "The film is modelled by 6 cubic, periodic and stoichiometric cells of 156 atoms, with no surface and no hydrogen of their own. A learned potential cooled each from a melt, at 10 K/ps from 1,900 to 700 K, at no pressure. 2 more of this film's cells were dropped for beginning to crystallise. r²SCAN relaxed the cells to zero pressure, though a cube keeps a shear stress of about 1 GPa, and aged them: it put a vacancy (neutral, and +2) or a proton at each O, or a hydride beside each metal atom, relaxed, undid that and relaxed again, and kept any form that was over 0.04 eV lower with no O–O or metal–metal bond. A wider search can still find lower ones. A sputtered or ALD film isn't made so, and its structure may differ.", "known_errors": "At 14 sites of seven such defects in two compositions, r²SCAN's search was repeated with about twice the starts and paths. Two, of F and Cl in an O's place, found lower starts and hadn't ended. Of the others' 14 lowest barriers, eight stayed within 0.05 eV, and six fell, by 3 to 23%, so a lower hop is often missed. Converged again in cells four times as large, in r²SCAN at the lower cutoff, 13 barriers moved by 0.06 eV (root mean square; 4% of their mean), and one of them by about 20%. Another, which moves 26 atoms, didn't converge there. At the same structures, 94 r²SCAN barriers, none of them O₂'s, differed in VASP by 0.05 eV (root mean square; 4% of their mean), and the oxide ion's by 9%. Against the RPA at the same structures, 131 barriers of F, Cl, N₂ and the oxide ion differed by 8% in r²SCAN, 4% in HSE06, 5% in DD-PBE0 and 14% in HISS (root mean squares, over their mean of 1.3 eV). But 31 of a peroxide were on average 5% under the RPA's in r²SCAN, and 28% over it in HSE06, 33% in DD-PBE0 and 55% in HISS. These defects' prefactors weren't tested, and nor was the harmonic approximation.", "lab_check": "We know of no measured barrier or rate that is surely this defect's, so these values are unchecked.", "cell": {"atoms": "In12 Ga12 Zn48 O84", "side_Å": 12.49, "film's_density_g/cm³": 5.7}, "site": "cell 1, site 103, an O that was chosen at random, apart from its cell's others", "charges": [{"charge": "−2", "start": {"it_is": "an oxide ion", "its_anions": [{"atom": "O", "its_metals_(and_how_many_O_each_has)": "Zn at 1.92 Å (4 O), Zn at 1.99 Å (5 O), Zn at 2.07 Å (5 O), Zn at 2.20 Å (5 O)", "Bader_charge_e": -1.25}]}, "other_charges'_lowest_forms,_with_electrons_at_the_conduction_edge": {"0": {"away_Å": 7.5, "over_this_start,_with_that_move_but_no_barrier_eV": {"r²SCAN": 1.18, "HSE06": 1.41, "DD-PBE0": 2.16, "HISS": 1.98, "HSE06, relaxed": 1.45}}, "−1": {"away_Å": 2.8, "over_this_start,_with_that_move_but_no_barrier_eV": {"r²SCAN": 0.55, "HSE06": 0.92, "DD-PBE0": 1.31, "HISS": 1.29, "HSE06, relaxed": 0.9}}}, "search": "22 relaxations at neighbouring places, 20 NEBs and 21 saddles, some of which may be the same", "hops": [{"hop": "the spare oxide ion moves on", "the_spare's_place_moves,_whichever_O_takes_it,_by_Å": 4.41, "saddles_on_the_way": 1, "film's_change": {"furthest_move": "O by 1.91 Å", "move_over_0.5_Å": "3 O", "bonds_broken": "4 Zn–O", "bonds_made": "2 In–O and 1 Zn–O"}, "saddle": {"its_unstable_mode_moves_most": "O", "moving_O's_metals": "Zn at 1.89 Å (4 O), Zn at 1.89 Å (4 O), Zn at 1.92 Å (5 O)", "atoms_within_3.5_Å_of_the_moving_O_xyz": "O 0.00 0.00 0.00; Zn -1.36 1.28 0.31; Zn 0.58 0.82 -1.60; Zn -0.35 -1.78 0.61; O 0.49 -1.15 2.44; O -0.70 2.30 -1.40; Zn 2.08 -0.04 2.07; O -2.28 -1.82 -0.58; O 1.10 -2.70 -0.67; O -1.08 1.98 2.10; O 1.78 -0.54 -2.52; O 2.38 1.73 -1.21; Zn -0.45 0.35 3.17; Zn 1.96 2.55 0.46; In -1.66 -1.65 -2.53", "imaginary_wavenumber_cm⁻¹": 82}, "end": {"it_is": "an oxide ion", "its_anions": [{"atom": "O", "its_metals_(and_how_many_O_each_has)": "Zn at 1.92 Å (4 O), In at 2.12 Å (6 O), In at 2.17 Å (6 O)", "Bader_charge_e": -1.27}]}, "end_over_the_start_eV": {"r²SCAN": -0.02, "HSE06": -0.06, "DD-PBE0": -0.08, "HISS": -0.25, "HSE06, relaxed": -0.06}, "barrier_eV": {"r²SCAN": 0.44, "HSE06": 0.44, "DD-PBE0": 0.44, "HISS": 0.39, "HSE06, relaxed": 0.44}, "barrier's_range_across_methods": {"eV": 0.05, "percent_of_their_mean": 12}, "zero-point_change_eV": 0.01, "rates": {"100 °C": {"prefactor_THz": 15.0, "log10_of_the_rate_per_second": {"r²SCAN": 7.2, "HSE06": 7.2, "DD-PBE0": 7.3, "HISS": 7.9, "HSE06, relaxed": 7.3}, "range_in_decades": 0.7}, "250 °C": {"prefactor_THz": 17.0, "log10_of_the_rate_per_second": {"r²SCAN": 9.0, "HSE06": 9.0, "DD-PBE0": 9.0, "HISS": 9.5, "HSE06, relaxed": 9.0}, "range_in_decades": 0.5}, "400 °C": {"prefactor_THz": 18.0, "log10_of_the_rate_per_second": {"r²SCAN": 10.0, "HSE06": 10.0, "DD-PBE0": 10.0, "HISS": 10.3, "HSE06, relaxed": 10.0}, "range_in_decades": 0.4}}}, {"hop": "the spare oxide ion moves on", "the_spare's_place_moves,_whichever_O_takes_it,_by_Å": 4.59, "saddles_on_the_way": 3, "film's_change": {"furthest_move": "O by 2.07 Å", "move_over_0.5_Å": "7 O and 2 Zn", "bonds_broken": "1 In–O and 11 Zn–O", "bonds_made": "2 In–O and 7 Zn–O"}, "saddle": {"its_unstable_mode_moves_most": "O", "moving_O's_metals": "Zn at 1.94 Å (4 O), Zn at 1.96 Å (4 O), Zn at 2.17 Å (5 O)", "atoms_within_3.5_Å_of_the_moving_O_xyz": "O 0.00 0.00 0.00; Zn 0.18 0.48 -1.87; Zn -1.76 -0.82 -0.27; Zn 0.85 -1.96 -0.36; Zn -0.04 2.47 0.41; O -0.82 -2.09 -1.61; O 0.87 2.33 -1.47; O 2.63 -1.18 -0.43; Zn 2.61 -0.33 1.32; O -0.72 0.06 2.93; O -1.91 2.23 1.11; In -0.82 -1.98 2.46; O 1.07 -2.59 1.67; O -3.23 0.34 -0.77; O -2.49 -1.84 1.29; O 1.46 -0.51 -3.02; O -1.33 1.23 -2.98", "imaginary_wavenumber_cm⁻¹": 95}, "end": {"it_is": "an oxide ion", "its_anions": [{"atom": "O", "its_metals_(and_how_many_O_each_has)": "Zn at 1.98 Å (4 O), Zn at 1.98 Å (4 O), In at 2.30 Å (6 O), In at 2.30 Å (6 O)", "Bader_charge_e": -1.27}]}, "end_over_the_start_eV": {"r²SCAN": 0.19, "HSE06": 0.15, "DD-PBE0": 0.13, "HISS": 0.03, "HSE06, relaxed": 0.14}, "barrier_eV": {"r²SCAN": 0.71, "HSE06": 0.62, "DD-PBE0": 0.61, "HISS": 0.56, "HSE06, relaxed": 0.63}, "barrier's_range_across_methods": {"eV": 0.16, "percent_of_their_mean": 25}, "zero-point_change_eV": 0.01, "rates": {"100 °C": {"prefactor_THz": 11.0, "log10_of_the_rate_per_second": {"r²SCAN": 3.4, "HSE06": 4.6, "DD-PBE0": 4.8, "HISS": 5.5, "HSE06, relaxed": 4.6}, "range_in_decades": 2.1}, "250 °C": {"prefactor_THz": 12.0, "log10_of_the_rate_per_second": {"r²SCAN": 6.2, "HSE06": 7.1, "DD-PBE0": 7.2, "HISS": 7.7, "HSE06, relaxed": 7.1}, "range_in_decades": 1.5}, "400 °C": {"prefactor_THz": 13.0, "log10_of_the_rate_per_second": {"r²SCAN": 7.8, "HSE06": 8.4, "DD-PBE0": 8.5, "HISS": 8.9, "HSE06, relaxed": 8.4}, "range_in_decades": 1.2}}}], "barriers_of_the_other_hops_that_were_found,_in_r²SCAN_at_the_lower_cutoff_eV": [1.06, 1.07, 1.09, 1.1]}, {"charge": "0", "start": {"it_is": "a peroxide ion", "bonds": ["O–O at 1.493 Å"], "its_anions": [{"atom": "O", "its_metals_(and_how_many_O_each_has)": "Zn at 2.02 Å (5 O), Zn at 2.06 Å (4 O), In at 2.62 Å (5 O)", "Bader_charge_e": -0.72}, {"atom": "O", "its_metals_(and_how_many_O_each_has)": "Zn at 2.03 Å (4 O), Zn at 2.05 Å (4 O), Zn at 2.10 Å (5 O)", "Bader_charge_e": -0.72}]}, "other_charges'_lowest_forms,_with_electrons_at_the_conduction_edge": {"−1": {"away_Å": 5.2, "over_this_start,_with_that_move_but_no_barrier_eV": {"r²SCAN": -0.63, "HSE06": -0.49, "DD-PBE0": -0.85, "HISS": -0.69, "HSE06, relaxed": -0.54}}, "−2": {"away_Å": 7.5, "over_this_start,_with_that_move_but_no_barrier_eV": {"r²SCAN": -1.18, "HSE06": -1.41, "DD-PBE0": -2.16, "HISS": -1.98, "HSE06, relaxed": -1.45}}}, "search": "36 relaxations at neighbouring places, 12 NEBs and 14 saddles, some of which may be the same", "hops": [{"hop": "the O–O bond passes to another pair of O", "saddles_on_the_way": 3, "film's_change": {"furthest_move": "O by 2.58 Å", "move_over_0.5_Å": "3 O", "bonds_broken": "4 Zn–O", "bonds_made": "4 Zn–O"}, "saddle": {"its_unstable_mode_moves_most": "O", "bonds": ["O–O at 1.933 Å", "O–O at 1.938 Å"], "its_anions": [{"atom": "O", "its_metals_(and_how_many_O_each_has)": "Zn at 1.97 Å (4 O), Zn at 1.98 Å (5 O)", "Bader_charge_e": -0.65}, {"atom": "O", "its_metals_(and_how_many_O_each_has)": "Zn at 1.82 Å (3 O), Zn at 1.93 Å (5 O), Zn at 2.24 Å (5 O)", "Bader_charge_e": -1.01}, {"atom": "O", "its_metals_(and_how_many_O_each_has)": "Zn at 1.97 Å (4 O), Zn at 2.03 Å (4 O), Zn at 2.03 Å (4 O), Zn at 2.40 Å (5 O)", "Bader_charge_e": -1.06}], "moving_O's_metals": "Zn at 1.97 Å (4 O), Zn at 1.98 Å (5 O)", "atoms_within_3.5_Å_of_the_moving_O_xyz": "O 0.00 0.00 0.00; O 1.24 -1.16 0.92; O -1.35 1.08 -0.87; Zn 1.29 1.43 0.43; Zn -1.49 -1.26 -0.33; Zn 0.02 -2.13 2.06; O -1.95 -1.72 1.55; Zn -1.21 0.62 -2.78; O -0.70 -2.60 -1.59; Zn -0.61 2.96 -1.02; O 2.74 1.34 -1.00; O 1.96 1.16 2.26; Zn 2.20 -2.36 -0.06; O 0.42 3.17 0.65; O -1.01 1.47 2.90; In -2.51 0.18 2.31; O 0.42 -0.24 -3.41; Zn 2.06 0.50 -2.72", "imaginary_wavenumber_cm⁻¹": 329}, "end": {"it_is": "a peroxide ion", "bonds": ["O–O at 1.491 Å"], "its_anions": [{"atom": "O", "its_metals_(and_how_many_O_each_has)": "Zn at 1.99 Å (4 O), Zn at 2.10 Å (5 O)", "Bader_charge_e": -0.66}, {"atom": "O", "its_metals_(and_how_many_O_each_has)": "Zn at 1.86 Å (3 O), Zn at 1.96 Å (5 O), Zn at 2.35 Å (5 O)", "Bader_charge_e": -0.73}]}, "end_over_the_start_eV": {"r²SCAN": 0.24, "HSE06": 0.26, "DD-PBE0": 0.25, "HISS": 0.21, "HSE06, relaxed": 0.25}, "barrier_eV": {"r²SCAN": 0.93, "HSE06": 1.32, "DD-PBE0": 1.37, "HISS": 1.55, "HSE06, relaxed": 1.31}, "barrier's_range_across_methods": {"eV": 0.63, "percent_of_their_mean": 48}, "zero-point_change_eV": -0.01, "rates": {"100 °C": {"prefactor_THz": 3.6, "log10_of_the_rate_per_second": {"r²SCAN": 0.0, "HSE06": -5.2, "DD-PBE0": -5.9, "HISS": -8.4, "HSE06, relaxed": -5.1}, "range_in_decades": 8.4}, "250 °C": {"prefactor_THz": 3.4, "log10_of_the_rate_per_second": {"r²SCAN": 3.6, "HSE06": -0.1, "DD-PBE0": -0.6, "HISS": -2.4, "HSE06, relaxed": -0.1}, "range_in_decades": 6.0}, "400 °C": {"prefactor_THz": 3.3, "log10_of_the_rate_per_second": {"r²SCAN": 5.6, "HSE06": 2.7, "DD-PBE0": 2.3, "HISS": 0.9, "HSE06, relaxed": 2.7}, "range_in_decades": 4.7}}}], "barriers_of_the_other_hops_that_were_found,_in_r²SCAN_at_the_lower_cutoff_eV": [1.19, 1.26, 1.39, 1.44, 1.78, 1.78, 1.91, 1.96], "notes": ["In r²SCAN, HSE06, DD-PBE0, HISS and relaxed HSE06, another charge's lowest form lies under the top of every hop that was found, so it may sooner change its charge in a film that has free electrons. Doing so in place may take more."]}], "note_on_the_runs": "A run of rough relaxations has up to four, with the time of all and the steps of the longest.", "run_times": ["rough r²SCAN relaxations of a search, in our DFT code, 15 runs (157 atoms): 346 to 1,067 s each on 4 vCPUs (AMD EPYC, Intel Xeon).", "rough r²SCAN bands, with their saddles and descents, in our DFT code, 32 runs (157 atoms): 228 to 6,132 s each on 4 vCPUs (AMD EPYC, Intel Xeon).", "r²SCAN saddle search and single point, in our DFT code, 3 runs (157 atoms): 162 to 242 s each on 8 vCPUs (AMD EPYC, Intel Xeon).", "single points in HSE06, DD-PBE0, HISS, with the search for lower states, in our DFT code, 6 runs (157 atoms): 635 to 1,578 s each on 16 vCPUs (AMD EPYC, Intel Xeon).", "HSE06 saddle search and single point, in our DFT code, 3 runs (157 atoms): 655 to 2,043 s each on 16 vCPUs (AMD EPYC, Intel Xeon).", "r²SCAN relaxation and single point, in our DFT code, 3 runs (157 atoms): 174 to 439 s each on 8 vCPUs (AMD EPYC, Intel Xeon).", "HSE06 relaxation and single point, in our DFT code, 3 runs (157 atoms): 764 to 1,618 s each on 16 vCPUs (Intel Xeon).", "the whole cell's rough r²SCAN force constants, by finite differences, in our DFT code, 5 runs (157 atoms): 165 to 225 s each on one H100."]}